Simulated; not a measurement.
{"material": "P-3m1 Ag₂F(10-10) on I-42d CaGeN₂(101)", "family": "metals on semiconductors and insulators", "design": {"substrate": "CaGeN2", "film": "Ag2F", "fit": 1}, "method": "One abrupt interface between two stoichiometric slabs in vacuum, at 0 K, with the film strained to the substrate. Indices are on the axes of each space group's standard setting. Each crystal was relaxed beforehand in r²SCAN+rVV10 in VASP. The learned potential PET-MAD ranked its faces and endings, and with D3 chose the arrangement, and but for magnetic metals and some other magnets set the film's thinning and inner displacements and each slab's far face, which DFT holds as they are. r²SCAN+rVV10 in our DFT code (PAW, 480 eV, dipole correction) relaxed up to 6 Å on each side of the interface, and the same atoms of each slab alone, for up to three pairs of endings. The values are those of the pair with the highest work of separation less the cost of its two cuts, which is the potential's less what the bare slabs gain in DFT. Band edges are those of the unstrained bulk crystals in HSE06, plus any spin–orbit shift from r²SCAN in VASP, lined up by the atoms' potentials in each slab's middle, and followed to the interface along any field there.", "check_against_measurements": {"summary": "The barriers were compared with published measurements on 249 pairs, whatever face was measured and with a pair's two barriers related by its measured gap, and were 0.45 eV off for electrons and 0.53 for holes (root mean square), with the largest misses on wide gaps. Their differences between two substrates under one metal beat predicting none, though for electrons only narrowly without the gaps of over 5 eV, but those between two metals on one substrate didn't: they were 0.44 eV off against 0.38, though 70% of those measured at 0.2 eV or more had the right sign. The works were compared with those of 62 pairs, mostly from liquid drops on ceramics or glass and then raised by 28% (the median by which the solid metals' calculated surface energies exceed their liquids' measured surface tensions), and were 0.76 J/m² too high on average, most of all on nitrides, SiC and diamond, and their differences were worse than predicting none (1.04 against 0.54 J/m²). The dipole is unchecked. Where two metals' barriers were calculated to differ by 0.65 eV or more, the measured difference was typically a third of that, so a ranking of metals is the calculation's, and may not hold in real contacts. The 25 electron barriers that were calculated at 0.6 eV or less, with 1.5 eV or more for holes, were 0.5 eV too low on average. About a fifth of the library was added after this comparison: most of its magnets, ordered alloys and semimetals, every crystal of over 24 atoms, and those with Pr, Nd or a noble gas. Eleven electron barriers with those metals, seven of them Cr's, were then 0.77 eV off, or 0.43 without Cr on BN, which was 2.2 eV too low. Three more were stopped unfinished.", "properties": {"electron barrier": {"bar": "missed, with an error in a change of substrate of 0.63 eV, against a bar of 0.40 and 1.31 for predicting no change", "least_change_taken_as_resolved": "0.65 eV"}, "hole barrier": {"bar": "missed, with an error in a change of substrate of 0.80 eV, against a bar of 0.40 and 1.71 for predicting no change", "least_change_taken_as_resolved": "0.8 eV"}}, "failed": {"a barrier's change between two metals on one substrate": "an error of 0.44 eV, against a bar of 0.40 and 0.38 for predicting no change", "work of separation": "an error in a change of 1.04 J/m², against a bar of 0.45 and 0.54 for predicting no change"}}, "known_limit": "Against measurements of liquid metals on crystals with a gap, this method's works of separation did worse than predicting no change. They are those of ideal, clean faces, and can be many times the measured ones, above all on diamond, SiC and nitrides.", "warnings": ["Nothing tests how far the two crystals would react in time, or whether this interface could be grown. Other faces, endings or oxygen contents can give very different values."], "caution": "Some of these results are doubtful; see the notes after them.", "substrate": {"formula": "CaGeN2", "space_group": "I-42d", "lattice_lengths_A": [5.435, 5.435, 7.067], "face": "(101)", "cells_in_the_ending": 2, "outer_planes_before_relaxing": "Ca, N at 0.5 Å, Ca at 1.1 Å, Ge₂N₂ at 2.1 Å", "on_the_relaxed_bare_face": "each element's outermost atom lies at a depth of 0.0 Å for Ca, 0.0 Å for N and 1.5 Å for Ge", "hse06_gap_eV": 4.01, "r2scan_rvv10_gap_without_spin_orbit_coupling_eV": 3.28, "spin_orbit_coupling_included": true, "bare_ionisation_energy_eV": 3.89, "bare_electron_affinity_eV": -0.12}, "film": {"formula": "Ag2F", "space_group": "P-3m1", "lattice_lengths_A": [2.97, 2.97, 5.714], "face": "(10-10)", "cells_in_the_ending": 1, "outer_planes_before_relaxing": "Ag, F at 0.9 Å, Ag at 1.7 Å, Ag at 2.6 Å", "on_the_relaxed_bare_face": "each element's outermost atom lies at a depth of 0.0 Å for F and 0.3 Å for Ag", "note": "The lattice lengths are the unstrained crystal's, and the bare levels the strained film's.", "bare_work_function_eV": 5.11}, "fit": "3 cells of Ag₂F(10-10) on 2 of CaGeN₂(101), with [0001] along [010], in 48.5 Å² and 125 atoms; the film is strained by +0.1% and −4.9% in the plane and +4.5% along its normal", "values": {"electron_barrier_eV": 3.38, "hole_barrier_eV": 0.63, "work_of_separation_J_per_m2": 2.19, "shortest_distance_across_A": 1.92, "interface_dipole_eV": 1.84}, "standard_errors": {"work_of_separation_J_per_m2": 0.07, "electron_barrier_eV": 0.16, "hole_barrier_eV": 0.16, "interface_dipole_eV": 0.04, "shortest_distance_across_A": 0.02}, "definitions": {"electron_barrier_eV": "The substrate's conduction edge less the Fermi level.", "hole_barrier_eV": "The Fermi level less the substrate's valence edge.", "work_of_separation_J_per_m2": "The energy to part the interface into two relaxed slabs, with the film still strained.", "shortest_distance_across_A": "The shortest distance between an atom of the substrate and one of the film.", "interface_dipole_eV": "How far joining raises the film's levels against the substrate's, from where a common vacuum level puts them.", "standard_errors": "Rough allowances for tied endings, a field in a slab, charge in r²SCAN's bands or a semimetal's gap on the k-mesh. They aren't statistical, and leave out the method's own error."}, "search": ["the learned potential PET-MAD, with D3's dispersion, relaxed 64 placings of 2 pairs of endings, and has a work of separation of 2.28 J/m² for this one", "CaGeN₂(101) is made neutral by a partly filled outer plane, and ends, before relaxing and in 2 cells of its face, in Ca, N at 0.5 Å, Ca at 1.1 Å, Ge₂N₂ at 2.1 Å", "Ag₂F ends, before relaxing and in one cell of its face, in Ag, F at 0.9 Å, Ag at 1.7 Å, Ag at 2.6 Å"], "other_endings": ["in the same DFT with CaGeN₂ ending in N, Ca₂ at 0.5 Å, Ge₂N₂ at 1.5 Å, N₂ at 2.2 Å, which ranks 0.03 J/m² behind: electron barrier 3.06 eV, hole barrier 0.95 eV, dipole +1.92 eV and work of separation 2.06 J/m², with a bare ionisation energy of 4.14 eV for CaGeN₂ and F–Ge nearest across (its joined cell's furthest atom, of F, moved 2.22 Å; less sure, for states deep in a bare slab's gap, a rearranged joined cell and the start of a reaction or of mixing)", "another pair of endings ties with the first, in this ranking or in the potential's alone, so its values could have come first"], "bonding": "shortest distance across 1.92 Å (F–Ge, the film's atom first); contacts within 1.17 times their covalent radii and 0.7 Å of both atoms' shortest: F–Ge 2.1 per nm² at 1.92 Å, Ag–N 6.2 per nm² at 2.17–2.31 Å, F–Ca 6.2 per nm² at 2.23–2.30 Å, Ag–Ca 2.1 per nm² at 2.82 Å", "structure": {"cell_A": [[2.829, 4.641, 0.0], [-7.612, 4.641, 0.0], [0.0, 0.0, 50.4]], "symbols": "Ca N Ca N N Ge Ge N N Ge Ge N N Ca Ca N N Ca Ca N N Ge Ge N N Ge Ge N N Ca Ca N N Ca Ca N N Ge Ge N N Ge Ge N N Ca Ca N N Ca Ca N N Ge Ge N N Ge Ge N N Ca Ca N N Ca Ca N N Ge Ge N N Ge Ge N N Ca N Ca Ag F Ag Ag F Ag Ag F Ag Ag F Ag Ag F Ag Ag F Ag Ag F Ag Ag F Ag Ag F Ag Ag F Ag Ag F Ag Ag F Ag Ag F Ag Ag F Ag Ag F Ag", "substrate_atoms": 80, "positions_from_the_learned_potential_A": [[-2.93, 5.71, 7.64], [-3.94, 7.61, 7.71], [-5.97, 6.76, 8.23], [-4.59, 4.62, 9.0], [0.73, 4.06, 9.25], [-0.99, 3.9, 9.69], [-3.47, 8.48, 9.22], [-1.95, 5.38, 9.83], [-7.1, 5.38, 9.98], [-3.76, 5.46, 10.42], [1.56, 5.36, 10.37], [-1.74, 2.52, 10.55], [-3.88, 7.28, 10.68], [-1.19, 7.05, 11.27], [1.39, 2.39, 11.49], [-4.27, 4.69, 12.02], [0.89, 4.71, 12.01], [-1.33, 3.96, 12.64], [-6.49, 4.0, 12.55], [-2.12, 6.07, 13.43], [0.27, 1.43, 13.43], [-1.52, 0.92, 13.62], [-3.91, 5.56, 13.62], [-2.34, 2.51, 14.16], [-4.73, 7.15, 14.16], [-4.13, 2.52, 14.7], [1.09, 2.52, 14.7], [0.72, 4.33, 14.9], [-4.5, 4.33, 14.9], [-1.52, 4.11, 15.78], [-6.74, 4.11, 15.78], [-1.89, 6.43, 16.32], [0.5, 1.79, 16.32], [-1.73, 1.06, 16.86], [-4.13, 5.7, 16.86], [-2.56, 3.15, 17.74], [-4.95, 7.79, 17.74], [0.88, 2.65, 17.93], [-4.35, 2.65, 17.93], [0.05, 4.24, 18.47], [-5.17, 4.24, 18.47], [-1.73, 4.24, 19.01], [-6.96, 4.24, 19.01], [0.28, 1.42, 19.21], [-2.11, 6.06, 19.21], [-1.95, 1.19, 20.09], [-4.35, 5.83, 20.09], [-2.33, 3.51, 20.63], [-4.72, 8.16, 20.63], [0.66, 2.78, 21.16], [-4.56, 2.78, 21.16], [-0.17, 4.87, 22.04], [-5.39, 4.87, 22.04], [-7.17, 4.37, 22.24], [-1.95, 4.37, 22.24], [-0.38, 1.32, 22.78], [-2.78, 5.96, 22.78], [-2.17, 1.32, 23.32], [-4.56, 5.97, 23.32], [-4.94, 7.78, 23.52], [-2.55, 3.14, 23.52], [0.49, 2.89, 24.37], [-1.97, 7.54, 24.4], [0.06, 5.23, 24.96], [-5.19, 5.21, 24.87], [-7.3, 4.5, 25.83], [-2.13, 4.43, 25.52], [-0.69, 2.04, 26.3], [-2.99, 6.55, 26.28], [-4.74, 5.99, 26.47], [0.4, 6.09, 26.6], [-5.58, 7.54, 27.06], [-3.26, 3.02, 27.08], [0.29, 3.07, 27.43], [-2.22, 7.6, 27.62], [-5.44, 4.76, 27.68], [-0.16, 4.79, 27.89], [-2.47, 4.49, 28.95], [-2.8, 6.83, 29.2], [-5.31, 6.33, 29.34], [-2.86, 4.9, 42.46], [-5.03, 4.19, 42.76], [-1.58, 7.0, 41.41], [-1.32, 4.57, 40.11], [-3.54, 3.78, 39.56], [-2.74, 7.95, 38.43], [-2.59, 5.35, 37.55], [-4.71, 4.69, 36.66], [-1.5, 7.11, 35.75], [-1.29, 4.51, 34.88], [-3.41, 3.84, 33.99], [-2.64, 7.85, 33.09], [-2.58, 5.25, 32.31], [-1.96, 3.31, 30.78], [-1.14, 6.79, 30.6], [-5.39, 6.45, 42.46], [0.05, 1.1, 42.76], [-4.12, 8.55, 41.41], [-3.86, 6.12, 40.11], [-6.08, 5.33, 39.56], [2.34, 4.86, 38.43], [-5.13, 6.9, 37.55], [0.37, 1.6, 36.66], [-4.04, 8.69, 35.71], [-3.91, 6.1, 34.87], [-6.05, 5.36, 33.87], [-0.3, 0.65, 32.21], [-5.16, 7.04, 32.4], [-4.25, 4.86, 30.63], [-3.69, 8.38, 30.5], [-0.32, 3.35, 42.46], [-2.49, 2.65, 42.76], [0.96, 5.45, 41.41], [1.22, 3.03, 40.11], [-1.01, 2.23, 39.56], [-0.2, 6.41, 38.43], [-0.05, 3.8, 37.55], [-2.17, 3.15, 36.66], [1.07, 5.6, 35.74], [1.2, 3.06, 34.81], [-0.85, 2.3, 33.82], [-0.12, 6.23, 33.1], [0.09, 3.76, 31.97], [0.07, 2.25, 29.11], [1.14, 5.07, 29.79]], "relaxed_positions_A": [[-2.93, 5.71, 7.64], [-3.94, 7.61, 7.71], [-5.97, 6.76, 8.23], [-4.59, 4.62, 9.0], [0.73, 4.06, 9.25], [-0.99, 3.9, 9.69], [-3.47, 8.48, 9.22], [-1.95, 5.38, 9.83], [-7.1, 5.38, 9.98], [-3.76, 5.46, 10.42], [1.56, 5.36, 10.37], [-1.74, 2.52, 10.55], [-3.88, 7.28, 10.68], [-1.19, 7.05, 11.27], [1.39, 2.39, 11.49], [-4.27, 4.69, 12.02], [0.89, 4.71, 12.01], [-1.33, 3.96, 12.64], [-6.49, 4.0, 12.55], [-2.12, 6.07, 13.43], [0.27, 1.43, 13.43], [-1.52, 0.92, 13.62], [-3.91, 5.56, 13.62], [-2.34, 2.51, 14.16], [-4.73, 7.15, 14.16], [-4.13, 2.52, 14.7], [1.09, 2.52, 14.7], [0.72, 4.33, 14.9], [-4.5, 4.33, 14.9], [-1.52, 4.11, 15.78], [-6.74, 4.11, 15.78], [-1.89, 6.43, 16.32], [0.5, 1.79, 16.32], [-1.73, 1.06, 16.86], [-4.13, 5.7, 16.86], [-2.56, 3.15, 17.74], [-4.95, 7.79, 17.74], [0.88, 2.65, 17.93], [-4.35, 2.65, 17.93], [0.05, 4.24, 18.47], [-5.17, 4.24, 18.47], [-1.73, 4.24, 19.01], [-6.96, 4.24, 19.01], [0.28, 1.42, 19.21], [-2.11, 6.06, 19.21], [-1.95, 1.19, 20.09], [-4.35, 5.83, 20.09], [-2.33, 3.51, 20.63], [-4.72, 8.16, 20.63], [0.66, 2.78, 21.16], [-4.56, 2.78, 21.16], [-0.17, 4.87, 22.04], [-5.39, 4.87, 22.04], [-7.17, 4.37, 22.24], [-1.95, 4.37, 22.24], [-0.38, 1.32, 22.78], [-2.78, 5.96, 22.78], [-2.17, 1.32, 23.32], [-4.56, 5.97, 23.32], [-4.94, 7.78, 23.52], [-2.55, 3.14, 23.52], [0.47, 2.9, 24.34], [-1.97, 7.56, 24.36], [0.07, 5.22, 24.96], [-5.18, 5.2, 24.89], [-7.32, 4.49, 25.75], [-2.16, 4.47, 25.46], [-0.66, 2.01, 26.32], [-2.99, 6.58, 26.28], [-4.74, 6.01, 26.47], [0.41, 6.1, 26.58], [-5.58, 7.57, 27.07], [-3.24, 3.03, 27.06], [0.29, 3.08, 27.42], [-2.18, 7.63, 27.61], [-5.34, 4.8, 27.75], [-0.17, 4.8, 27.87], [-2.46, 4.56, 28.8], [-2.79, 6.87, 29.2], [-5.27, 6.44, 29.29], [-2.83, 4.95, 42.41], [-5.0, 4.24, 42.7], [-1.56, 7.05, 41.35], [-1.29, 4.62, 40.05], [-3.52, 3.83, 39.51], [-2.71, 8.0, 38.37], [-2.56, 5.4, 37.49], [-4.68, 4.74, 36.61], [-1.49, 7.14, 35.73], [-1.24, 4.57, 34.84], [-3.41, 3.93, 34.04], [-2.62, 7.89, 33.03], [-2.55, 5.26, 32.29], [-2.02, 3.45, 30.68], [-1.13, 6.79, 30.59], [-5.37, 6.5, 42.41], [0.08, 1.15, 42.7], [-4.09, 8.6, 41.35], [-3.83, 6.17, 40.05], [-6.06, 5.38, 39.51], [2.36, 4.91, 38.37], [-5.1, 6.95, 37.49], [0.39, 1.65, 36.61], [-4.0, 8.73, 35.66], [-3.9, 6.16, 34.81], [-6.07, 5.45, 33.74], [-0.41, 0.54, 32.28], [-5.14, 7.1, 32.35], [-4.55, 5.13, 30.97], [-3.67, 8.46, 30.44], [-0.29, 3.4, 42.41], [-2.46, 2.7, 42.7], [0.98, 5.5, 41.35], [1.24, 3.08, 40.05], [-0.98, 2.28, 39.51], [-0.18, 6.46, 38.37], [-0.03, 3.85, 37.49], [-2.15, 3.2, 36.61], [1.11, 5.66, 35.7], [1.25, 3.13, 34.75], [-0.8, 2.45, 33.67], [-0.11, 6.33, 33.1], [0.02, 3.87, 31.85], [0.1, 2.28, 29.15], [1.16, 5.15, 29.72]], "largest_force_eV_per_A": 0.045}, "notes_on_the_results": {"warnings": ["The slab of CaGeN₂ carries a field, by which its levels are put 0.14 eV higher at the interface than in its middle. The values are less sure for that.", "Alone, the slab of CaGeN₂ has states deep in its gap, as a face that isn't fully reconstructed does. Its bare levels, the dipole and the work may therefore be far from a real surface's, and so may the line-up where the crystals hardly bond.", "The joined cell has rearranged, moving an atom of F in Ag₂F by 2.2 Å, and another search could end elsewhere.", "The crystals have begun to react or mix, and the values include that. These atoms have lost at least half of their shortest bonds to their own crystal, and are bonded to the other: 1 F of Ag₂F (from Ag to Ge)."]}, "run_times": ["structure search with the learned potential PET-MAD and D3 (125 atoms): 571 s on 16 vCPUs (AMD EPYC).", "r²SCAN+rVV10 potentials and edges of a bulk crystal in our DFT code (8 atoms): 5 s on 16 vCPUs (AMD EPYC).", "HSE06 band edges of a bulk crystal in our DFT code (8 atoms): 9 s on 16 vCPUs (Intel Xeon).", "r²SCAN+rVV10 relaxation of a slab in our DFT code, 5 runs (45 to 125 atoms): 59 to 1,150 s each on 16 vCPUs (AMD EPYC).", "r²SCAN+rVV10 single point of a slab in our DFT code, 5 runs (45 to 125 atoms): 75 to 589 s each on 16 vCPUs (AMD EPYC, Intel Xeon)."]}